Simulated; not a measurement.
{"material": "Fm-3m Co₂MnAl(100) on Pnma AlO₂H(100)", "family": "metals on semiconductors and insulators", "design": {"substrate": "AlO2H", "film": "Co2MnAl", "fit": 1}, "method": "One abrupt interface between two stoichiometric slabs in vacuum, at 0 K, with the film strained to the substrate. Indices are on the axes of each space group's standard setting. Each crystal was relaxed beforehand in r²SCAN+rVV10 in VASP. The learned potential PET-MAD ranked its faces and endings, and with D3 chose the arrangement, and but for magnetic metals and some other magnets set the film's thinning and inner displacements and each slab's far face, which DFT holds as they are. r²SCAN+rVV10 in our DFT code (PAW, 480 eV, dipole correction) relaxed up to 6 Å on each side of the interface, and the same atoms of each slab alone, for up to three pairs of endings. The values are those of the pair with the highest work of separation less the cost of its two cuts, which is the potential's less what the bare slabs gain in DFT. Band edges are those of the unstrained bulk crystals in HSE06, plus any spin–orbit shift from r²SCAN in VASP, lined up by the atoms' potentials in each slab's middle, and followed to the interface along any field there.", "check_against_measurements": {"summary": "The barriers were compared with published measurements on 249 pairs, whatever face was measured and with a pair's two barriers related by its measured gap, and were 0.45 eV off for electrons and 0.53 for holes (root mean square), with the largest misses on wide gaps. Their differences between two substrates under one metal beat predicting none, though for electrons only narrowly without the gaps of over 5 eV, but those between two metals on one substrate didn't: they were 0.44 eV off against 0.38, though 70% of those measured at 0.2 eV or more had the right sign. The works were compared with those of 62 pairs, mostly from liquid drops on ceramics or glass and then raised by 28% (the median by which the solid metals' calculated surface energies exceed their liquids' measured surface tensions), and were 0.76 J/m² too high on average, most of all on nitrides, SiC and diamond, and their differences were worse than predicting none (1.04 against 0.54 J/m²). The dipole is unchecked. Where two metals' barriers were calculated to differ by 0.65 eV or more, the measured difference was typically a third of that, so a ranking of metals is the calculation's, and may not hold in real contacts. The 25 electron barriers that were calculated at 0.6 eV or less, with 1.5 eV or more for holes, were 0.5 eV too low on average. About a fifth of the library was added after this comparison: most of its magnets, ordered alloys and semimetals, every crystal of over 24 atoms, and those with Pr, Nd or a noble gas. Eleven electron barriers with those metals, seven of them Cr's, were then 0.77 eV off, or 0.43 without Cr on BN, which was 2.2 eV too low. Three more were stopped unfinished.", "properties": {"electron barrier": {"bar": "missed, with an error in a change of substrate of 0.63 eV, against a bar of 0.40 and 1.31 for predicting no change", "least_change_taken_as_resolved": "0.65 eV"}, "hole barrier": {"bar": "missed, with an error in a change of substrate of 0.80 eV, against a bar of 0.40 and 1.71 for predicting no change", "least_change_taken_as_resolved": "0.8 eV"}}, "failed": {"a barrier's change between two metals on one substrate": "an error of 0.44 eV, against a bar of 0.40 and 0.38 for predicting no change", "work of separation": "an error in a change of 1.04 J/m², against a bar of 0.45 and 0.54 for predicting no change"}}, "known_limit": "Against measurements of liquid metals on crystals with a gap, this method's works of separation did worse than predicting no change. They are those of ideal, clean faces, and can be many times the measured ones, above all on diamond, SiC and nitrides.", "warnings": ["r²SCAN often makes a magnetic metal's moments too large, as it may Co₂MnAl's.", "Nothing tests how far the two crystals would react in time, or whether this interface could be grown. Other faces, endings or oxygen contents can give very different values."], "substrate": {"formula": "AlO2H", "space_group": "Pnma", "lattice_lengths_A": [9.377, 2.834, 4.359], "face": "(100)", "cells_in_the_ending": 1, "outer_planes_before_relaxing": "O, H at 0.3 Å, Al at 0.8 Å, O at 1.4 Å", "on_the_relaxed_bare_face": "each element's outermost atom lies at a depth of 0.0 Å for H, 0.3 Å for O and 1.4 Å for Al", "hse06_gap_eV": 7.85, "r2scan_rvv10_gap_without_spin_orbit_coupling_eV": 6.74, "spin_orbit_coupling_included": false, "bare_ionisation_energy_eV": 7.86, "bare_electron_affinity_eV": 0.01}, "film": {"formula": "Co2MnAl", "space_group": "Fm-3m", "lattice_lengths_A": [5.646, 5.646, 5.646], "face": "(100)", "cells_in_the_ending": 1, "outer_planes_before_relaxing": "Co₂, MnAl at 1.4 Å, Co₂ at 2.8 Å", "on_the_relaxed_bare_face": "each element's outermost atom lies at a depth of 0.0 Å for Co, 1.5 Å for Al and 1.5 Å for Mn", "note": "The lattice lengths are the unstrained crystal's, and the bare levels the strained film's.", "bare_work_function_eV": 4.39}, "fit": "3 cells of Co₂MnAl(100) on 4 of AlO₂H(100), with [001] along [010], in 49.4 Å² and 188 atoms; the film is strained by +3.0% and +0.4% in the plane and −1.8% along its normal", "values": {"electron_barrier_eV": 2.86, "hole_barrier_eV": 5.0, "work_of_separation_J_per_m2": 0.84, "shortest_distance_across_A": 2.12, "interface_dipole_eV": 1.53}, "standard_errors": {"work_of_separation_J_per_m2": 0.16, "electron_barrier_eV": 0.34, "hole_barrier_eV": 0.34, "interface_dipole_eV": 0.04, "shortest_distance_across_A": 0.06}, "definitions": {"electron_barrier_eV": "The substrate's conduction edge less the Fermi level.", "hole_barrier_eV": "The Fermi level less the substrate's valence edge.", "work_of_separation_J_per_m2": "The energy to part the interface into two relaxed slabs, with the film still strained.", "shortest_distance_across_A": "The shortest distance between an atom of the substrate and one of the film.", "interface_dipole_eV": "How far joining raises the film's levels against the substrate's, from where a common vacuum level puts them.", "standard_errors": "Rough allowances for tied endings, a field in a slab, charge in r²SCAN's bands or a semimetal's gap on the k-mesh. They aren't statistical, and leave out the method's own error."}, "search": ["the learned potential PET-MAD, with D3's dispersion, relaxed 32 placings of 2 pairs of endings, and has a work of separation of 0.81 J/m² for this one", "AlO₂H ends, before relaxing and in one cell of its face, in O, H at 0.3 Å, Al at 0.8 Å, O at 1.4 Å", "Co₂MnAl ends, before relaxing and in one cell of its face, in Co₂, MnAl at 1.4 Å, Co₂ at 2.8 Å", "the potential has no spin, and was given Ni in place of Co and Cr in place of Mn", "in the search, magnetic Co₂MnAl kept its bulk's structure throughout"], "other_endings": ["in the same DFT with Co₂MnAl ending in MnAl, Co₂ at 1.4 Å, MnAl at 2.8 Å, which ranks 0.41 J/m² behind: electron barrier 2.19 eV, hole barrier 5.67 eV, dipole +1.60 eV and work of separation 0.52 J/m², with a bare work function of 3.80 eV for Co₂MnAl and Mn–O nearest across (its joined cell's furthest atom, of H, moved 0.74 Å; less sure, for an unsettled relaxation)", "another pair of endings ties with the first, in this ranking or in the potential's alone, so its values could have come first"], "bonding": "shortest distance across 2.12 Å (Co–O, the film's atom first); contacts within 1.17 times their covalent radii and 0.7 Å of both atoms' shortest: Co–O 8.1 per nm² at 2.12–2.16 Å", "magnetism": ["bulk Co₂MnAl is ferromagnetic, with 0.8 µB on Co and 2.9 µB on Mn and 4.1 µB for each formula unit, which came lowest from 10 collinear starts in VASP's r²SCAN before it was relaxed, by 54 meV for each magnetic atom; longer and non-collinear orders weren't tried, and the real crystal's may differ", "in our DFT code's spheres, which differ from VASP's, its magnetic atoms nearest the interface have 1.8 µB on Co, against 1.9 µB on Co at the bare face; inside the slab they have 2.9 µB on Mn and 0.8 to 0.9 µB on Co", "with spins started as in the bulk, the joined cell has 75.0 µB, and its parts 75.2"], "moments_of_the_structures_atoms_bohr_magnetons": [-0.0, -0.0, 0.0, -0.0, 0.0, -0.0, 0.0, 0.0, 0.0, 0.0, -0.0, 0.0, 0.0, 0.0, 0.0, 0.0, 0.0, 0.0, 0.0, 0.0, 0.0, 0.0, 0.0, 0.0, 0.0, 0.0, 0.0, 0.0, 0.01, 0.0, 0.0, 0.0, -0.0, -0.0, 0.0, -0.0, 0.0, -0.0, 0.0, 0.0, 0.0, 0.0, -0.0, 0.0, 0.0, 0.0, 0.0, 0.0, 0.0, 0.0, 0.0, 0.0, 0.0, 0.0, 0.0, 0.0, 0.0, 0.0, 0.0, 0.0, 0.01, 0.0, 0.0, 0.0, -0.0, -0.0, -0.0, 0.0, 0.0, -0.0, 0.0, -0.0, -0.0, 0.0, 0.0, 0.0, 0.0, -0.0, 0.0, 0.0, 0.0, -0.0, 0.0, 0.0, 0.0, 0.0, -0.0, 0.0, -0.0, 0.0, 0.0, 0.0, -0.0, -0.0, -0.0, 0.0, -0.0, -0.0, -0.0, 0.0, 0.0, -0.0, 0.0, -0.0, 0.0, 0.0, 0.0, 0.0, 0.0, -0.0, 0.0, 0.0, 0.0, -0.0, 0.0, 0.0, 0.0, 0.0, -0.0, 0.0, -0.0, 0.0, 0.0, 0.0, -0.0, -0.0, -0.0, 0.0, 3.69, -0.09, 1.13, 1.13, 2.87, -0.1, 0.89, 0.9, 2.86, -0.1, 0.89, 0.89, 2.81, -0.11, 1.02, 1.01, 3.25, -0.12, 1.75, 1.78, 3.69, -0.09, 1.12, 1.13, 2.88, -0.1, 0.89, 0.88, 2.86, -0.1, 0.84, 0.89, 2.86, -0.1, 1.01, 1.01, 3.24, -0.11, 1.78, 1.75, 3.69, -0.09, 1.13, 1.12, 2.88, -0.1, 0.87, 0.9, 2.86, -0.1, 0.89, 0.84, 2.85, -0.1, 1.01, 1.02, 3.17, -0.11, 1.78, 1.78], "structure": {"cell_A": [[-5.668, 0.0, 0.0], [-2.834, -8.719, 0.0], [0.0, 0.0, 46.08]], "symbols": "O H Al O O Al H O O H Al O O Al H O O H Al O O Al H O O H Al O O Al H O O H Al O O Al H O O H Al O O Al H O O H Al O O Al H O O H Al O O Al H O O H Al O O Al H O O H Al O O Al H O O H Al O O Al H O O H Al O O Al H O O H Al O O Al H O O H Al O O Al H O O H Al O O Al H O O H Al O O Al H O Mn Al Co Co Mn Al Co Co Mn Al Co Co Mn Al Co Co Mn Al Co Co Mn Al Co Co Mn Al Co Co Mn Al Co Co Mn Al Co Co Mn Al Co Co Mn Al Co Co Mn Al Co Co Mn Al Co Co Mn Al Co Co Mn Al Co Co", "substrate_atoms": 128, "positions_from_the_learned_potential_A": [[-4.96, -3.8, 6.88], [-4.96, -2.83, 6.85], [-3.54, -0.19, 7.88], [-4.96, -1.32, 8.29], [-3.54, -3.46, 9.33], [-4.96, -2.38, 9.8], [-3.54, -0.37, 10.33], [-3.54, -1.32, 10.65], [-4.96, -3.05, 11.67], [-4.96, -3.99, 12.01], [-3.54, -1.98, 12.5], [-4.96, -0.9, 13.02], [-3.54, -3.08, 14.0], [-4.96, -4.16, 14.51], [-3.54, -1.81, 15.0], [-3.54, -0.87, 15.35], [-4.96, -3.49, 16.36], [-4.96, -2.55, 16.7], [-3.54, -0.2, 17.19], [-4.96, -1.28, 17.71], [-3.54, -3.46, 18.68], [-4.96, -2.38, 19.2], [-3.54, -0.37, 19.69], [-3.54, -1.31, 20.03], [-4.96, -3.05, 21.09], [-4.96, -3.99, 21.4], [-3.54, -1.99, 21.91], [-4.96, -0.91, 22.42], [-3.54, -3.08, 23.44], [-4.96, -4.18, 23.86], [-3.55, -1.53, 24.91], [-3.54, -0.55, 24.82], [-2.12, -3.8, 6.88], [-2.12, -2.83, 6.85], [-0.71, -0.19, 7.88], [-2.13, -1.32, 8.29], [-6.38, -3.46, 9.33], [-2.13, -2.38, 9.8], [-0.71, -0.37, 10.33], [-0.71, -1.32, 10.65], [-2.13, -3.05, 11.67], [-2.13, -3.99, 12.01], [-0.71, -1.98, 12.5], [-2.13, -0.9, 13.02], [-6.38, -3.08, 14.0], [-2.13, -4.16, 14.51], [-0.71, -1.81, 15.0], [-0.71, -0.87, 15.35], [-2.13, -3.49, 16.36], [-2.13, -2.55, 16.7], [-0.71, -0.2, 17.19], [-2.13, -1.28, 17.71], [-6.38, -3.46, 18.68], [-2.13, -2.38, 19.2], [-0.71, -0.37, 19.69], [-0.71, -1.31, 20.03], [-2.13, -3.05, 21.09], [-2.13, -3.99, 21.41], [-0.71, -1.99, 21.91], [-2.13, -0.91, 22.42], [-6.38, -3.08, 23.44], [-2.12, -4.18, 23.88], [-0.7, -1.53, 24.9], [-0.71, -0.55, 24.82], [-4.96, -8.16, 6.88], [-4.96, -7.19, 6.85], [-3.54, -4.55, 7.88], [-4.96, -5.68, 8.29], [-3.54, -7.82, 9.33], [-4.96, -6.74, 9.8], [-3.54, -4.73, 10.33], [-3.54, -5.68, 10.65], [-4.96, -7.41, 11.67], [-4.96, -8.35, 12.01], [-3.54, -6.34, 12.5], [-4.96, -5.26, 13.02], [-3.54, -7.44, 14.0], [-4.96, -8.52, 14.51], [-3.54, -6.17, 15.0], [-3.54, -5.23, 15.35], [-4.96, -7.85, 16.36], [-4.96, -6.91, 16.7], [-3.54, -4.56, 17.19], [-4.96, -5.64, 17.71], [-3.54, -7.82, 18.68], [-4.96, -6.74, 19.2], [-3.54, -4.73, 19.69], [-3.54, -5.67, 20.03], [-4.96, -7.4, 21.06], [-4.96, -8.35, 21.35], [-3.54, -6.31, 21.86], [-4.96, -5.26, 22.4], [-3.54, -7.39, 23.39], [-4.96, -8.5, 23.8], [-3.55, -6.08, 24.42], [-3.55, -5.15, 24.77], [-7.79, -8.16, 6.88], [-7.79, -7.19, 6.85], [-6.38, -4.55, 7.88], [-2.13, -5.68, 8.29], [-6.38, -7.82, 9.33], [-7.79, -6.74, 9.8], [-6.38, -4.73, 10.33], [-6.38, -5.68, 10.65], [-7.79, -7.41, 11.67], [-7.79, -8.35, 12.01], [-6.38, -6.34, 12.5], [-2.13, -5.26, 13.02], [-6.38, -7.44, 14.0], [-7.79, -8.52, 14.51], [-6.38, -6.17, 15.0], [-6.38, -5.23, 15.35], [-7.79, -7.85, 16.36], [-7.79, -6.91, 16.7], [-6.38, -4.56, 17.19], [-2.13, -5.64, 17.71], [-6.38, -7.82, 18.68], [-7.79, -6.74, 19.2], [-6.38, -4.73, 19.69], [-6.38, -5.67, 20.03], [-7.79, -7.4, 21.06], [-7.79, -8.35, 21.36], [-6.38, -6.31, 21.86], [-2.13, -5.26, 22.41], [-6.38, -7.39, 23.39], [-7.79, -8.5, 23.8], [-6.37, -6.08, 24.42], [-6.37, -5.15, 24.77], [-7.79, -7.1, 39.23], [-4.96, -7.1, 39.23], [-6.37, -8.55, 37.85], [-6.37, -5.64, 37.85], [-4.96, -7.1, 36.46], [-7.79, -7.1, 36.46], [-6.37, -5.64, 35.08], [-6.37, -8.55, 35.08], [-7.79, -7.1, 33.69], [-4.96, -7.1, 33.69], [-6.37, -8.55, 32.31], [-6.37, -5.64, 32.31], [-4.96, -7.1, 30.92], [-7.79, -7.1, 30.92], [-6.37, -5.64, 29.54], [-6.37, -8.55, 29.54], [-7.79, -7.1, 28.15], [-4.96, -7.1, 28.15], [-6.37, -8.55, 26.77], [-6.37, -5.64, 26.77], [-2.12, -1.28, 39.23], [-4.96, -1.28, 39.23], [-6.37, -2.74, 37.85], [-3.54, -8.55, 37.85], [-4.96, -1.28, 36.46], [-2.12, -1.28, 36.46], [-3.54, -8.55, 35.08], [-6.37, -2.74, 35.08], [-2.12, -1.28, 33.69], [-4.96, -1.28, 33.69], [-6.37, -2.74, 32.31], [-3.54, -8.55, 32.31], [-4.96, -1.28, 30.92], [-2.12, -1.28, 30.92], [-3.54, -8.55, 29.54], [-6.37, -2.74, 29.54], [-2.12, -1.28, 28.15], [-4.96, -1.28, 28.15], [-6.37, -2.74, 26.77], [-3.54, -8.55, 26.77], [-4.96, -4.19, 39.23], [-2.12, -4.19, 39.23], [-3.54, -5.64, 37.85], [-3.54, -2.74, 37.85], [-2.12, -4.19, 36.46], [-4.96, -4.19, 36.46], [-3.54, -2.74, 35.08], [-3.54, -5.64, 35.08], [-4.96, -4.19, 33.69], [-2.12, -4.19, 33.69], [-3.54, -5.64, 32.31], [-3.54, -2.74, 32.31], [-2.12, -4.19, 30.92], [-4.96, -4.19, 30.92], [-3.54, -2.74, 29.54], [-3.54, -5.64, 29.54], [-4.96, -4.19, 28.15], [-2.12, -4.19, 28.15], [-3.54, -5.64, 26.77], [-3.54, -2.74, 26.77]], "relaxed_positions_A": [[-4.96, -3.8, 6.88], [-4.96, -2.83, 6.85], [-3.54, -0.19, 7.88], [-4.96, -1.32, 8.29], [-3.54, -3.46, 9.33], [-4.96, -2.38, 9.8], [-3.54, -0.37, 10.33], [-3.54, -1.32, 10.65], [-4.96, -3.05, 11.67], [-4.96, -3.99, 12.01], [-3.54, -1.98, 12.5], [-4.96, -0.9, 13.02], [-3.54, -3.08, 14.0], [-4.96, -4.16, 14.51], [-3.54, -1.81, 15.0], [-3.54, -0.87, 15.35], [-4.96, -3.49, 16.36], [-4.96, -2.55, 16.7], [-3.54, -0.2, 17.19], [-4.96, -1.28, 17.71], [-3.54, -3.46, 18.68], [-4.96, -2.38, 19.2], [-3.54, -0.37, 19.69], [-3.54, -1.31, 20.03], [-4.96, -3.03, 21.07], [-4.96, -3.98, 21.39], [-3.55, -1.99, 21.95], [-4.96, -0.91, 22.42], [-3.54, -3.09, 23.44], [-4.96, -4.19, 23.89], [-3.53, -1.48, 25.04], [-3.54, -0.52, 24.81], [-2.12, -3.8, 6.88], [-2.12, -2.83, 6.85], [-0.71, -0.19, 7.88], [-2.13, -1.32, 8.29], [-6.38, -3.46, 9.33], [-2.13, -2.38, 9.8], [-0.71, -0.37, 10.33], [-0.71, -1.32, 10.65], [-2.13, -3.05, 11.67], [-2.13, -3.99, 12.01], [-0.71, -1.98, 12.5], [-2.13, -0.9, 13.02], [-6.38, -3.08, 14.0], [-2.13, -4.16, 14.51], [-0.71, -1.81, 15.0], [-0.71, -0.87, 15.35], [-2.13, -3.49, 16.36], [-2.13, -2.55, 16.7], [-0.71, -0.2, 17.19], [-2.13, -1.28, 17.71], [-6.38, -3.46, 18.68], [-2.13, -2.38, 19.2], [-0.71, -0.37, 19.69], [-0.71, -1.31, 20.03], [-2.13, -3.04, 21.07], [-2.13, -3.98, 21.39], [-0.71, -1.99, 21.95], [-2.13, -0.91, 22.42], [-6.37, -3.09, 23.44], [-2.12, -4.19, 23.88], [-0.72, -1.48, 25.03], [-0.71, -0.52, 24.81], [-4.96, -8.16, 6.88], [-4.96, -7.19, 6.85], [-3.54, -4.55, 7.88], [-4.96, -5.68, 8.29], [-3.54, -7.82, 9.33], [-4.96, -6.74, 9.8], [-3.54, -4.73, 10.33], [-3.54, -5.68, 10.65], [-4.96, -7.41, 11.67], [-4.96, -8.35, 12.01], [-3.54, -6.34, 12.5], [-4.96, -5.26, 13.02], [-3.54, -7.44, 14.0], [-4.96, -8.52, 14.51], [-3.54, -6.17, 15.0], [-3.54, -5.23, 15.35], [-4.96, -7.85, 16.36], [-4.96, -6.91, 16.7], [-3.54, -4.56, 17.19], [-4.96, -5.64, 17.71], [-3.54, -7.82, 18.68], [-4.96, -6.74, 19.2], [-3.54, -4.73, 19.69], [-3.54, -5.67, 20.03], [-4.95, -7.39, 21.04], [-4.95, -8.34, 21.35], [-3.54, -6.32, 21.88], [-4.96, -5.26, 22.39], [-3.54, -7.39, 23.38], [-4.96, -8.5, 23.82], [-3.54, -6.09, 24.44], [-3.54, -5.15, 24.75], [-7.79, -8.16, 6.88], [-7.79, -7.19, 6.85], [-6.38, -4.55, 7.88], [-2.13, -5.68, 8.29], [-6.38, -7.82, 9.33], [-7.79, -6.74, 9.8], [-6.38, -4.73, 10.33], [-6.38, -5.68, 10.65], [-7.79, -7.41, 11.67], [-7.79, -8.35, 12.01], [-6.38, -6.34, 12.5], [-2.13, -5.26, 13.02], [-6.38, -7.44, 14.0], [-7.79, -8.52, 14.51], [-6.38, -6.17, 15.0], [-6.38, -5.23, 15.35], [-7.79, -7.85, 16.36], [-7.79, -6.91, 16.7], [-6.38, -4.56, 17.19], [-2.13, -5.64, 17.71], [-6.38, -7.82, 18.68], [-7.79, -6.74, 19.2], [-6.38, -4.73, 19.69], [-6.38, -5.67, 20.03], [-7.79, -7.4, 21.04], [-7.79, -8.35, 21.35], [-6.37, -6.32, 21.88], [-2.12, -5.26, 22.38], [-6.38, -7.39, 23.37], [-7.79, -8.5, 23.83], [-6.38, -6.08, 24.44], [-6.38, -5.14, 24.75], [-7.79, -7.09, 39.54], [-4.96, -7.09, 39.54], [-6.38, -8.55, 38.16], [-6.38, -5.64, 38.16], [-4.96, -7.09, 36.77], [-7.79, -7.09, 36.77], [-6.38, -5.64, 35.38], [-6.38, -8.55, 35.38], [-7.79, -7.09, 34.0], [-4.96, -7.09, 34.0], [-6.38, -8.55, 32.61], [-6.38, -5.64, 32.61], [-4.96, -7.1, 31.2], [-7.79, -7.1, 31.22], [-6.37, -5.66, 29.82], [-6.37, -8.53, 29.8], [-7.79, -7.08, 28.38], [-4.96, -7.07, 28.36], [-6.38, -8.58, 26.86], [-6.39, -5.49, 26.84], [-2.13, -1.28, 39.54], [-4.96, -1.28, 39.54], [-6.38, -2.73, 38.16], [-3.54, -8.55, 38.16], [-4.96, -1.28, 36.77], [-2.13, -1.28, 36.77], [-3.54, -8.55, 35.38], [-6.38, -2.73, 35.38], [-2.13, -1.28, 34.0], [-4.96, -1.28, 34.0], [-6.38, -2.73, 32.61], [-3.54, -8.55, 32.61], [-4.96, -1.27, 31.21], [-2.13, -1.27, 31.22], [-3.55, -8.53, 29.8], [-6.38, -2.73, 29.85], [-2.13, -1.29, 28.45], [-4.96, -1.29, 28.45], [-6.39, -2.8, 26.96], [-3.54, -8.59, 26.86], [-4.96, -4.19, 39.54], [-2.13, -4.19, 39.54], [-3.54, -5.64, 38.16], [-3.54, -2.73, 38.16], [-2.13, -4.19, 36.77], [-4.96, -4.19, 36.77], [-3.54, -2.73, 35.38], [-3.54, -5.64, 35.38], [-4.96, -4.19, 34.0], [-2.13, -4.19, 34.0], [-3.54, -5.64, 32.61], [-3.54, -2.73, 32.61], [-2.13, -4.2, 31.22], [-4.96, -4.19, 31.23], [-3.54, -2.73, 29.84], [-3.55, -5.66, 29.82], [-4.96, -4.19, 28.48], [-2.13, -4.2, 28.49], [-3.53, -5.49, 26.84], [-3.53, -2.8, 26.95]], "largest_force_eV_per_A": 0.223}, "run_times": ["structure search with the learned potential PET-MAD and D3 (188 atoms): 633 s on 16 vCPUs (AMD EPYC).", "r²SCAN+rVV10 potentials and edges of a bulk crystal in our DFT code (16 atoms): 8 s on 16 vCPUs (AMD EPYC).", "HSE06 band edges of a bulk crystal in our DFT code (16 atoms): 5 s on 16 vCPUs (AMD EPYC).", "r²SCAN+rVV10 relaxation of a slab in our DFT code, 7 runs (60 to 188 atoms): 89 to 3,972 s each on 16 vCPUs (AMD EPYC, Intel Xeon).", "r²SCAN+rVV10 single point of a slab in our DFT code, 2 runs (188 atoms): 373 to 828 s each on 60 vCPUs (AMD EPYC).", "r²SCAN+rVV10 single point of a slab in our DFT code, 3 runs (60 to 128 atoms): 80 to 290 s each on 16 vCPUs (AMD EPYC, Intel Xeon)."]}